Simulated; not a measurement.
{"material": "C2/c YNbO₄(22-1) on Pmn2₁ Cu₂CdSiS₄(010)", "family": "junctions of semiconductors and insulators", "design": {"substrate": "Cu2CdSiS4", "film": "YNbO4", "fit": 1}, "method": "One abrupt interface between two stoichiometric slabs in vacuum, at 0 K, with the film strained to the substrate. Indices are on the axes of each space group's standard setting. Each crystal was relaxed beforehand in r²SCAN+rVV10 in VASP. The learned potential PET-MAD ranked its faces and endings, and with D3 chose the arrangement, and but for magnetic metals and some other magnets set the film's thinning and inner displacements and each slab's far face, which DFT holds as they are. r²SCAN+rVV10 in our DFT code (PAW, 480 eV, dipole correction) relaxed up to 6 Å on each side of the interface, and the same atoms of each slab alone, for up to three pairs of endings. The values are those of the pair with the highest work of separation less the cost of its two cuts, which is the potential's less what the bare slabs gain in DFT. Band edges are those of the unstrained bulk crystals in HSE06, plus any spin–orbit shift from r²SCAN in VASP, lined up by the atoms' potentials in each slab's middle, and followed to the interface along any field there.", "check_against_measurements": {"summary": "The valence offsets were compared with published measurements on 103 pairs, whatever face was measured, and the conduction offsets on 40, many of them derived from measured gaps. They were 0.91 and 0.93 eV off (root mean square). Half of the valence offsets were within 0.38 eV, but 19 missed by over 1 eV, and the worst by 3.9 eV. Sorted afterwards, those with a face that is said to be made neutral by a partly filled plane, or with a warning of a field, did no better than predicting no change, and those with a gap of over 6 eV were about 1.2 eV off. The work and the dipole are unchecked. About a fifth of the library was added after this comparison: most of its magnets, ordered alloys and semimetals, every crystal of over 24 atoms, and those with Pr, Nd or a noble gas.", "properties": {"valence offset": {"bar": "missed, with a mean error in a change of 0.92 eV, against a bar of 0.35 and 1.76 for predicting no change", "least_change_taken_as_resolved": "0.95 eV"}, "conduction offset": {"bar": "missed, with a mean error in a change of 0.70 eV, against a bar of 0.35 and 1.42 for predicting no change", "least_change_taken_as_resolved": "0.95 eV"}}}, "known_limit": "Our DFT code often warns that a k-mesh, which is shifted off Γ, lacks the crystal's symmetry. For 107 bulk crystals with that warning, the HSE06 gaps were within 0.1 eV of VASP's. Its effect on the slabs is untested.", "warnings": ["Nothing tests how far the two crystals would react in time, or whether this interface could be grown. Other faces, endings or oxygen contents can give very different values."], "substrate": {"formula": "Cu2CdSiS4", "space_group": "Pmn2_1", "lattice_lengths_A": [7.579, 6.415, 6.223], "face": "(010)", "cells_in_the_ending": 1, "outer_planes_before_relaxing": "Cu₂S₂, SiS at 0.9 Å, CdS at 1.2 Å", "on_the_relaxed_bare_face": "each element's outermost atom lies at a depth of 0.0 Å for S, 0.7 Å for Cu, 1.0 Å for Si and 1.2 Å for Cd", "hse06_gap_eV": 2.36, "r2scan_rvv10_gap_without_spin_orbit_coupling_eV": 1.44, "spin_orbit_coupling_included": true, "bare_ionisation_energy_eV": 5.95, "bare_electron_affinity_eV": 3.59}, "film": {"formula": "YNbO4", "space_group": "C2/c", "lattice_lengths_A": [7.042, 10.927, 5.073], "face": "(22-1)", "cells_in_the_ending": 1, "outer_planes_before_relaxing": "O, O₃ at 1.1 Å, Y₂Nb₂ at 1.7 Å, O₃ at 2.3 Å", "on_the_relaxed_bare_face": "each element's outermost atom lies at a depth of 0.0 Å for O, 1.7 Å for Nb and 1.9 Å for Y", "note": "The lattice lengths are the unstrained crystal's, and the bare levels the strained film's.", "hse06_gap_eV": 5.18, "r2scan_rvv10_gap_without_spin_orbit_coupling_eV": 4.1, "spin_orbit_coupling_included": true, "bare_ionisation_energy_eV": 8.23, "bare_electron_affinity_eV": 3.05}, "fit": "1 cell of YNbO₄(22-1) on 1 of Cu₂CdSiS₄(010), with [1-10] along [001], in 47.2 Å² and 148 atoms; the film is strained by +0.0% and −4.5% in the plane and +2.8% along its normal", "values": {"valence_offset_eV": -2.43, "conduction_offset_eV": 0.39, "work_of_separation_J_per_m2": 0.68, "shortest_distance_across_A": 2.03, "interface_dipole_eV": -0.15, "alignment": "straddling (type I), with the lower conduction edge in Cu₂CdSiS₄ and the higher valence edge in Cu₂CdSiS₄"}, "standard_errors": {}, "definitions": {"valence_offset_eV": "The film's valence edge less the substrate's.", "conduction_offset_eV": "The film's conduction edge less the substrate's.", "work_of_separation_J_per_m2": "The energy to part the interface into two relaxed slabs, with the film still strained.", "shortest_distance_across_A": "The shortest distance between an atom of the substrate and one of the film.", "interface_dipole_eV": "How far joining raises the film's levels against the substrate's, from where a common vacuum level puts them."}, "search": ["the learned potential PET-MAD, with D3's dispersion, relaxed 32 placings, and has a work of separation of 0.71 J/m² for this one", "Cu₂CdSiS₄ ends, before relaxing and in one cell of its face, in Cu₂S₂, SiS at 0.9 Å, CdS at 1.2 Å", "YNbO₄ ends, before relaxing and in one cell of its face, in O, O₃ at 1.1 Å, Y₂Nb₂ at 1.7 Å, O₃ at 2.3 Å"], "other_endings": [], "bonding": "shortest distance across 2.03 Å (O–Cu, the film's atom first); contacts within 1.17 times their covalent radii and 0.7 Å of both atoms' shortest: O–Cu 4.2 per nm² at 2.03–2.23 Å, Y–S 2.1 per nm² at 2.94 Å, Nb–S 2.1 per nm² at 2.99 Å", "structure": {"cell_A": [[6.223, 0.0, 0.0], [0.0, 7.579, 0.0], [0.0, 0.0, 60.48]], "symbols": "S S Cu Cu S Si Cd S S Cd Si S Cu Cu S S S S Cu Cu S Si Cd S S Cd Si S Cu Cu S S S S Cu Cu S Si Cd S S Cd Si S Cu Cu S S S S Cu Cu S Si Cd S S Cd Si S Cu Cu S S O O O O Nb Y Y Nb O O O O O O O O Nb Y Y Nb O O O O O O O O Nb Y Y Nb O O O O O O O O Nb Y Y Nb O O O O O O O O Nb Y Y Nb O O O O O O O O Nb Y Y Nb O O O O O O O O Nb Y Y Nb O O O O", "substrate_atoms": 64, "positions_from_the_learned_potential_A": [[0.82, 1.71, 6.99], [0.82, 5.88, 6.99], [2.9, 1.84, 7.73], [2.9, 5.73, 7.73], [4.14, 7.58, 7.74], [0.07, 0.0, 8.01], [0.12, 3.8, 8.24], [3.76, 3.79, 8.4], [0.58, 0.0, 10.11], [3.13, 0.0, 10.15], [3.16, 3.79, 10.45], [1.02, 3.79, 10.62], [0.01, 1.86, 11.3], [0.01, 5.73, 11.3], [3.96, 2.07, 11.43], [3.96, 5.52, 11.43], [0.84, 1.7, 13.45], [0.84, 5.88, 13.45], [3.11, 1.91, 13.56], [3.11, 5.67, 13.56], [4.13, 0.0, 14.29], [0.04, 0.0, 14.48], [0.02, 3.79, 14.67], [3.71, 3.79, 14.74], [0.59, 0.0, 16.55], [3.13, 0.0, 16.62], [3.15, 3.79, 16.81], [1.02, 3.79, 16.99], [6.22, 1.88, 17.72], [6.22, 5.7, 17.72], [3.95, 2.09, 17.83], [3.95, 5.49, 17.83], [0.84, 1.7, 19.87], [0.84, 5.88, 19.87], [3.11, 1.91, 19.98], [3.11, 5.67, 19.98], [4.13, 0.0, 20.71], [0.04, 0.0, 20.89], [0.02, 3.79, 21.08], [3.71, 3.79, 21.15], [0.59, 0.0, 22.96], [3.13, 0.0, 23.03], [3.15, 3.79, 23.22], [1.02, 3.79, 23.41], [6.22, 1.88, 24.14], [6.22, 5.7, 24.14], [3.95, 2.09, 24.25], [3.95, 5.49, 24.25], [0.84, 1.76, 26.26], [0.84, 5.85, 26.29], [3.12, 1.92, 26.4], [3.12, 5.65, 26.41], [4.13, 7.58, 27.09], [0.04, 0.03, 27.22], [0.1, 3.79, 27.68], [3.77, 3.78, 27.56], [0.66, 0.08, 29.24], [3.14, 7.31, 29.47], [3.36, 3.66, 29.67], [1.23, 3.79, 30.05], [0.07, 1.89, 30.5], [0.24, 5.77, 30.46], [4.03, 1.86, 30.5], [4.25, 5.35, 30.64], [0.29, 2.35, 53.49], [1.5, 7.47, 52.42], [3.86, 1.87, 52.39], [3.97, 6.09, 52.26], [3.18, 0.21, 51.76], [6.14, 6.04, 51.59], [3.18, 3.91, 51.57], [6.09, 2.13, 51.84], [5.38, 3.88, 51.34], [5.45, 0.4, 50.98], [1.53, 2.49, 50.97], [1.84, 5.47, 50.51], [3.01, 0.4, 49.9], [3.43, 3.6, 49.4], [5.69, 5.67, 49.37], [5.82, 2.24, 48.98], [5.12, 3.95, 48.69], [1.83, 2.02, 48.72], [4.9, 0.16, 48.63], [1.69, 5.81, 48.65], [0.94, 7.5, 48.23], [1.08, 4.12, 47.98], [3.37, 6.08, 47.95], [3.68, 1.67, 47.4], [4.89, 4.18, 46.88], [5.2, 7.32, 46.33], [1.28, 1.76, 46.32], [1.42, 5.93, 46.05], [0.67, 0.06, 45.67], [3.66, 5.72, 45.65], [0.51, 3.82, 45.58], [3.49, 1.9, 45.56], [2.75, 3.61, 45.18], [2.89, 0.21, 44.91], [5.19, 2.23, 44.9], [5.5, 5.36, 44.36], [0.49, 0.29, 43.84], [0.8, 3.43, 43.29], [3.1, 5.44, 43.28], [3.24, 2.04, 43.01], [2.5, 3.75, 42.63], [5.48, 1.83, 42.61], [2.33, 7.51, 42.54], [5.32, 5.59, 42.52], [4.58, 7.3, 42.14], [4.72, 3.9, 41.87], [0.79, 5.91, 41.85], [1.1, 1.47, 41.31], [2.31, 3.98, 40.8], [2.63, 7.12, 40.25], [4.93, 1.55, 40.24], [5.06, 5.72, 39.97], [4.32, 7.44, 39.59], [1.08, 5.52, 39.57], [4.16, 3.62, 39.5], [0.92, 1.7, 39.48], [0.18, 3.41, 39.1], [0.32, 0.0, 38.82], [2.61, 2.02, 38.81], [2.93, 5.15, 38.27], [4.15, 0.09, 37.75], [4.46, 3.25, 37.19], [0.53, 5.23, 37.17], [0.66, 1.83, 36.92], [6.15, 3.53, 36.51], [2.92, 1.6, 36.54], [5.99, 7.31, 36.46], [2.72, 5.37, 36.45], [2.01, 7.1, 36.09], [2.13, 3.65, 35.81], [4.41, 5.71, 35.78], [4.81, 1.33, 35.24], [6.02, 3.85, 34.65], [0.06, 6.85, 34.19], [2.33, 1.36, 34.18], [2.44, 5.44, 33.93], [1.76, 7.18, 33.48], [4.64, 5.38, 33.58], [1.65, 3.3, 33.54], [4.62, 1.55, 33.41], [3.85, 3.27, 33.13], [3.92, 7.44, 32.88], [0.1, 1.82, 32.66], [1.37, 6.85, 31.76]], "relaxed_positions_A": [[0.82, 1.71, 6.99], [0.82, 5.88, 6.99], [2.9, 1.84, 7.73], [2.9, 5.73, 7.73], [4.14, 7.58, 7.74], [0.07, 0.0, 8.01], [0.12, 3.8, 8.24], [3.76, 3.79, 8.4], [0.58, 0.0, 10.11], [3.13, 0.0, 10.15], [3.16, 3.79, 10.45], [1.02, 3.79, 10.62], [0.01, 1.86, 11.3], [0.01, 5.73, 11.3], [3.96, 2.07, 11.43], [3.96, 5.52, 11.43], [0.84, 1.7, 13.45], [0.84, 5.88, 13.45], [3.11, 1.91, 13.56], [3.11, 5.67, 13.56], [4.13, 0.0, 14.29], [0.04, 0.0, 14.48], [0.02, 3.79, 14.67], [3.71, 3.79, 14.74], [0.59, 0.0, 16.55], [3.13, 0.0, 16.62], [3.15, 3.79, 16.81], [1.02, 3.79, 16.99], [6.22, 1.88, 17.72], [6.22, 5.7, 17.72], [3.95, 2.09, 17.83], [3.95, 5.49, 17.83], [0.84, 1.7, 19.87], [0.84, 5.88, 19.87], [3.11, 1.91, 19.98], [3.11, 5.67, 19.98], [4.13, 0.0, 20.71], [0.04, 0.0, 20.89], [0.02, 3.79, 21.08], [3.71, 3.79, 21.15], [0.59, 0.0, 22.96], [3.13, 0.0, 23.03], [3.15, 3.79, 23.22], [1.02, 3.79, 23.41], [6.22, 1.88, 24.14], [6.22, 5.7, 24.14], [3.95, 2.09, 24.25], [3.95, 5.49, 24.25], [0.85, 1.76, 26.27], [0.85, 5.84, 26.29], [3.13, 1.91, 26.4], [3.12, 5.65, 26.41], [4.14, 7.57, 27.11], [0.05, 0.02, 27.22], [0.1, 3.79, 27.68], [3.76, 3.78, 27.58], [0.67, 0.05, 29.24], [3.15, 7.31, 29.48], [3.34, 3.66, 29.68], [1.21, 3.78, 30.09], [0.07, 1.87, 30.46], [0.21, 5.76, 30.51], [4.03, 1.86, 30.52], [4.22, 5.35, 30.68], [0.28, 2.35, 53.51], [1.49, 7.47, 52.44], [3.86, 1.87, 52.41], [3.96, 6.09, 52.28], [3.18, 0.21, 51.78], [6.14, 6.04, 51.61], [3.17, 3.91, 51.58], [6.08, 2.12, 51.85], [5.37, 3.88, 51.35], [5.44, 0.4, 51.0], [1.52, 2.49, 50.99], [1.83, 5.47, 50.53], [3.0, 0.4, 49.92], [3.43, 3.6, 49.42], [5.68, 5.67, 49.39], [5.82, 2.24, 49.0], [5.11, 3.95, 48.71], [1.82, 2.02, 48.74], [4.9, 0.16, 48.64], [1.69, 5.81, 48.67], [0.93, 7.5, 48.25], [1.08, 4.12, 48.0], [3.37, 6.08, 47.97], [3.67, 1.67, 47.42], [4.88, 4.18, 46.9], [5.2, 7.32, 46.35], [1.27, 1.76, 46.34], [1.41, 5.93, 46.07], [0.67, 0.06, 45.69], [3.65, 5.72, 45.67], [0.5, 3.82, 45.6], [3.49, 1.9, 45.58], [2.75, 3.61, 45.2], [2.88, 0.21, 44.93], [5.18, 2.22, 44.91], [5.5, 5.36, 44.37], [0.48, 0.29, 43.86], [0.8, 3.43, 43.31], [3.1, 5.44, 43.3], [3.23, 2.04, 43.03], [2.49, 3.75, 42.65], [5.48, 1.83, 42.63], [2.33, 7.51, 42.56], [5.31, 5.59, 42.54], [4.57, 7.3, 42.16], [4.71, 3.89, 41.88], [0.78, 5.91, 41.87], [1.1, 1.46, 41.33], [2.31, 3.98, 40.81], [2.62, 7.12, 40.27], [4.92, 1.55, 40.26], [5.06, 5.72, 39.98], [4.32, 7.43, 39.61], [1.08, 5.51, 39.58], [4.15, 3.62, 39.52], [0.91, 1.7, 39.5], [0.17, 3.41, 39.11], [0.31, 0.0, 38.84], [2.6, 2.02, 38.83], [2.92, 5.15, 38.29], [4.14, 0.08, 37.77], [4.44, 3.25, 37.21], [0.51, 5.22, 37.19], [0.65, 1.84, 36.95], [6.13, 3.53, 36.52], [2.9, 1.61, 36.55], [5.98, 7.31, 36.48], [2.7, 5.37, 36.47], [2.0, 7.1, 36.12], [2.12, 3.65, 35.82], [4.41, 5.69, 35.81], [4.8, 1.34, 35.27], [6.01, 3.84, 34.66], [0.04, 6.85, 34.23], [2.3, 1.38, 34.21], [2.42, 5.45, 33.97], [1.74, 7.2, 33.5], [4.62, 5.39, 33.59], [1.64, 3.31, 33.52], [4.62, 1.55, 33.43], [3.84, 3.27, 33.17], [3.89, 7.44, 32.92], [0.09, 1.81, 32.68], [1.33, 6.86, 31.79]], "largest_force_eV_per_A": 0.068}, "run_times": ["structure search with the learned potential PET-MAD and D3 (148 atoms): 409 s on 16 vCPUs (AMD EPYC).", "r²SCAN+rVV10 potentials and edges of a bulk crystal in our DFT code, 2 runs (12 to 16 atoms): 5 to 8 s each on 16 vCPUs (AMD EPYC).", "HSE06 band edges of a bulk crystal in our DFT code, 2 runs (12 to 16 atoms): 22 to 24 s each on 16 vCPUs (AMD EPYC, Intel Xeon).", "r²SCAN+rVV10 relaxation of a slab in our DFT code, 3 runs (64 to 148 atoms): 67 to 1,081 s each on 16 vCPUs (AMD EPYC).", "r²SCAN+rVV10 single point of a slab in our DFT code, 3 runs (64 to 148 atoms): 51 to 278 s each on 16 vCPUs (AMD EPYC, Intel Xeon)."]}